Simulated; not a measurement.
{"formula": "Y8CuAl3", "space_group": "P6_3mc", "property": "plasma frequency and Fermi velocity", "method": {"name": "r²SCAN", "program": "The DFT code and BoltzTraP2 26.3.1", "known_error": "In our tests on 28 metals, its plasma frequencies missed the measured ones by 13% in the median and were mostly too high, most of all in the magnets Fe and FeSn, at 1.7 and 2.6 times the measured."}, "notes": ["BoltzTraP2 interpolated the bands from 518 irreducible k-points. The sums over the Fermi surface are at 300 K, without spin–orbit coupling. The plasma frequency is Drude's, unscreened. All electrons are taken to have one mean free path λ, which isn't calculated. Correlations that make electrons heavier are left out."], "values": {"plasma_frequency_eV": 1.77, "rms_fermi_velocity_1e5_m_per_s": 1.77, "resistivity_times_mean_free_path_1e-16_ohm_m2": 30.3, "lowest_plasma_frequency_eV": 1.44, "highest_plasma_frequency_eV": 2.28, "resistivity_times_mean_free_path_along_best_axis_1e-16_ohm_m2": 18.5, "resistivity_times_mean_free_path_along_worst_axis_1e-16_ohm_m2": 44.4}, "structure": {"cell": {"a": 10.379, "c": 6.778}, "sites": [["Y", "2a", 0, 0, 0], ["Y", "2b", "1/3", "2/3", 0.1171], ["Y", "6c", 0.1717, 0.8283, 0.7655], ["Y", "6c", 0.473, 0.527, 0.4797], ["Cu", "2b", "1/3", "2/3", 0.7131], ["Al", "6c", 0.1647, 0.8353, 0.246]], "relaxed_in": "r²SCAN", "starting_structure": "a guess, made by putting other elements into another crystal's structure, and relaxing or resizing it with learned potentials"}, "ground_state": {"method": "r²SCAN", "program": "dft", "energy_above_hull_meV_per_atom": 3, "magnetic_order": "none"}, "notes_on_the_results": {"notes": ["The plasma frequency is 1.44 eV in the ab plane and 2.28 along c, with a root mean square of 1.77. On their own k-mesh, these sums have 1.00 states per eV and atom at the Fermi level.", "The resistivity times λ is 44.4 × 10⁻¹⁶ Ω m² in the ab plane and 18.5 along c, with a harmonic mean of 30.3."]}, "run_times": {"this_property": ["r²SCAN single point with band energies, 10 runs (24 atoms, 96 k-points): from 21 s (bands at 20 k-points) to 2.1 min (bands at 320 k-points) on 16 vCPUs (AMD EPYC), summing to 13 min.", "BoltzTraP2, band interpolation and Boltzmann transport, 5 runs (24 atoms): from 3 s (12 bands, 20 irreducible k-points) to 6 s (14 bands, 518 irreducible k-points) on 4 vCPUs (AMD EPYC), summing to 19 s.", "Together these used 3.5 vCPU-hours."]}}